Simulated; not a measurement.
{"material": "Pm-3n W(110) on P3₁21 Te(10-10)", "family": "metals on semiconductors and insulators", "design": {"substrate": "Te", "film": "W Pm-3n", "fit": 1}, "method": "One abrupt interface between two stoichiometric slabs in vacuum, at 0 K, with the film strained to the substrate. Indices are on the axes of each space group's standard setting. Each crystal was relaxed beforehand in r²SCAN+rVV10 in VASP. The learned potential PET-MAD ranked its faces and endings, and with D3 chose the arrangement, and but for magnetic metals and some other magnets set the film's thinning and inner displacements and each slab's far face, which DFT holds as they are. r²SCAN+rVV10 in our DFT code (PAW, 480 eV, dipole correction) relaxed up to 6 Å on each side of the interface, and the same atoms of each slab alone, for up to three pairs of endings. The values are those of the pair with the highest work of separation less the cost of its two cuts, which is the potential's less what the bare slabs gain in DFT. Band edges are those of the unstrained bulk crystals in HSE06, plus any spin–orbit shift from r²SCAN in VASP, lined up by the atoms' potentials in each slab's middle, and followed to the interface along any field there.", "check_against_measurements": {"summary": "The barriers were compared with published measurements on 249 pairs, whatever face was measured and with a pair's two barriers related by its measured gap, and were 0.45 eV off for electrons and 0.53 for holes (root mean square), with the largest misses on wide gaps. Their differences between two substrates under one metal beat predicting none, though for electrons only narrowly without the gaps of over 5 eV, but those between two metals on one substrate didn't: they were 0.44 eV off against 0.38, though 70% of those measured at 0.2 eV or more had the right sign. The works were compared with those of 62 pairs, mostly from liquid drops on ceramics or glass and then raised by 28% (the median by which the solid metals' calculated surface energies exceed their liquids' measured surface tensions), and were 0.76 J/m² too high on average, most of all on nitrides, SiC and diamond, and their differences were worse than predicting none (1.04 against 0.54 J/m²). The dipole is unchecked. Where two metals' barriers were calculated to differ by 0.65 eV or more, the measured difference was typically a third of that, so a ranking of metals is the calculation's, and may not hold in real contacts. The 25 electron barriers that were calculated at 0.6 eV or less, with 1.5 eV or more for holes, were 0.5 eV too low on average. About a fifth of the library was added after this comparison: most of its magnets, ordered alloys and semimetals, every crystal of over 24 atoms, and those with Pr, Nd or a noble gas. Eleven electron barriers with those metals, seven of them Cr's, were then 0.77 eV off, or 0.43 without Cr on BN, which was 2.2 eV too low. Three more were stopped unfinished.", "properties": {"electron barrier": {"bar": "missed, with an error in a change of substrate of 0.63 eV, against a bar of 0.40 and 1.31 for predicting no change", "least_change_taken_as_resolved": "0.65 eV"}, "hole barrier": {"bar": "missed, with an error in a change of substrate of 0.80 eV, against a bar of 0.40 and 1.71 for predicting no change", "least_change_taken_as_resolved": "0.8 eV"}}, "failed": {"a barrier's change between two metals on one substrate": "an error of 0.44 eV, against a bar of 0.40 and 0.38 for predicting no change", "work of separation": "an error in a change of 1.04 J/m², against a bar of 0.45 and 0.54 for predicting no change"}}, "known_limit": "Against measurements of liquid metals on crystals with a gap, this method's works of separation did worse than predicting no change. They are those of ideal, clean faces, and can be many times the measured ones, above all on diamond, SiC and nitrides.", "warnings": ["Nothing tests how far the two crystals would react in time, or whether this interface could be grown. Other faces, endings or oxygen contents can give very different values."], "caution": "Some of these results are doubtful; see the notes after them.", "substrate": {"formula": "Te", "space_group": "P3_121", "lattice_lengths_A": [4.467, 4.467, 5.95], "face": "(10-10)", "cells_in_the_ending": 1, "outer_planes_before_relaxing": "Te, Te at 1.0 Å, Te at 2.1 Å", "hse06_gap_eV": 0.41, "r2scan_rvv10_gap_without_spin_orbit_coupling_eV": 0.34, "spin_orbit_coupling_included": true, "bare_ionisation_energy_eV": 4.7, "bare_electron_affinity_eV": 4.29}, "film": {"formula": "W", "space_group": "Pm-3n", "lattice_lengths_A": [5.037, 5.037, 5.037], "face": "(110)", "cells_in_the_ending": 1, "outer_planes_before_relaxing": "W₂, W₂ at 0.9 Å, W₂ at 1.8 Å, W₂ at 2.7 Å", "note": "The lattice lengths are the unstrained crystal's, and the bare levels the strained film's.", "bare_work_function_eV": 4.86}, "fit": "3 cells of W(110) on 4 of Te(10-10), with [1-11] along [1-210], in 106.3 Å² and 168 atoms; the film is strained by +2.4% and −3.5% in the plane and +0.6% along its normal", "values": {"electron_barrier_eV": 0.38, "hole_barrier_eV": 0.04, "work_of_separation_J_per_m2": 3.17, "shortest_distance_across_A": 2.66, "interface_dipole_eV": 0.19}, "standard_errors": {}, "definitions": {"electron_barrier_eV": "The substrate's conduction edge less the Fermi level.", "hole_barrier_eV": "The Fermi level less the substrate's valence edge.", "work_of_separation_J_per_m2": "The energy to part the interface into two relaxed slabs, with the film still strained.", "shortest_distance_across_A": "The shortest distance between an atom of the substrate and one of the film.", "interface_dipole_eV": "How far joining raises the film's levels against the substrate's, from where a common vacuum level puts them."}, "search": ["the learned potential PET-MAD, with D3's dispersion, relaxed 48 placings of 2 pairs of endings, and has a work of separation of 3.37 J/m² for this one", "Te ends, before relaxing and in one cell of its face, in Te, Te at 1.0 Å, Te at 2.1 Å", "W ends, before relaxing and in one cell of its face, in W₂, W₂ at 0.9 Å, W₂ at 1.8 Å, W₂ at 2.7 Å"], "other_endings": ["in the same DFT with W ending in W, W₂ at 0.9 Å, W₂ at 1.8 Å, W₂ at 2.7 Å (the cut goes through a plane of W₂, and leaves it partly filled, with W), which ranks 0.31 J/m² behind: electron barrier 0.20 eV, hole barrier 0.22 eV, dipole −0.33 eV and work of separation 3.03 J/m², with a bare work function of 4.16 eV for W and W–Te nearest across (its joined cell's furthest atom, of Te, moved 3.41 Å; less sure, for a rearranged joined cell and the start of a reaction or of mixing)"], "bonding": "shortest distance across 2.66 Å (W–Te, the film's atom first); contacts within 1.17 times their covalent radii and 0.7 Å of both atoms' shortest: W–Te 30.1 per nm² at 2.66–3.23 Å", "structure": {"cell_A": [[8.933, 0.0, 0.0], [0.0, 11.901, 0.0], [0.0, 0.0, 50.4]], "symbols": "Te Te Te Te Te Te Te Te Te Te Te Te Te Te Te Te Te Te Te Te Te Te Te Te Te Te Te Te Te Te Te Te Te Te Te Te Te Te Te Te Te Te Te Te Te Te Te Te Te Te Te Te Te Te Te Te Te Te Te Te Te Te Te Te Te Te Te Te Te Te Te Te W W W W W W W W W W W W W W W W W W W W W W W W W W W W W W W W W W W W W W W W W W W W W W W W W W W W W W W W W W W W W W W W W W W W W W W W W W W W W W W W W W W W W W W W W W W W W W W W", "substrate_atoms": 72, "positions_from_the_learned_potential_A": [[2.75, 11.79, 7.03], [1.07, 1.9, 7.95], [2.82, 3.88, 9.06], [0.57, 11.89, 10.95], [3.28, 1.98, 11.97], [0.59, 3.97, 12.99], [2.83, 0.0, 14.81], [1.05, 1.98, 15.84], [2.83, 3.97, 16.86], [0.59, 0.0, 18.68], [3.28, 1.98, 19.7], [0.59, 3.97, 20.73], [2.83, 0.0, 22.55], [1.05, 1.98, 23.57], [2.89, 4.01, 24.58], [0.9, 10.57, 28.32], [3.83, 1.56, 29.26], [0.67, 2.97, 28.32], [2.75, 5.84, 7.03], [1.07, 7.85, 7.95], [2.82, 9.83, 9.06], [0.57, 5.94, 10.95], [3.28, 7.93, 11.97], [0.59, 9.92, 12.99], [2.83, 5.95, 14.81], [1.05, 7.93, 15.84], [2.83, 9.92, 16.86], [0.59, 5.95, 18.68], [3.28, 7.93, 19.7], [0.59, 9.92, 20.73], [2.83, 5.95, 22.55], [1.05, 7.93, 23.57], [3.17, 10.45, 24.86], [0.32, 6.69, 25.91], [3.36, 5.21, 28.47], [0.77, 7.02, 29.4], [7.22, 11.79, 7.03], [5.54, 1.9, 7.95], [7.28, 3.88, 9.06], [5.04, 11.89, 10.95], [7.75, 1.98, 11.97], [5.06, 3.97, 12.99], [7.29, 0.0, 14.81], [5.52, 1.98, 15.84], [7.29, 3.97, 16.86], [5.06, 0.0, 18.68], [7.75, 1.98, 19.7], [5.06, 3.97, 20.73], [7.29, 0.0, 22.55], [5.52, 1.98, 23.57], [7.6, 4.54, 24.9], [4.74, 0.76, 25.91], [6.76, 11.44, 29.24], [6.34, 3.57, 28.28], [7.22, 5.84, 7.03], [5.54, 7.85, 7.95], [7.28, 9.83, 9.06], [5.04, 5.94, 10.95], [7.75, 7.93, 11.97], [5.06, 9.92, 12.99], [7.29, 5.95, 14.81], [5.52, 7.93, 15.84], [7.29, 9.92, 16.86], [5.06, 5.95, 18.68], [7.75, 7.93, 19.7], [5.06, 9.92, 20.73], [7.29, 5.95, 22.55], [5.52, 7.93, 23.57], [7.36, 9.89, 24.52], [4.06, 6.68, 26.14], [6.53, 7.16, 28.38], [4.13, 9.58, 28.23], [6.71, 10.71, 43.37], [8.2, 8.72, 43.32], [0.82, 11.22, 42.66], [0.68, 2.27, 42.66], [7.5, 0.81, 41.86], [5.92, 8.7, 41.86], [8.23, 10.24, 40.88], [5.19, 11.18, 40.88], [0.75, 0.79, 39.99], [2.24, 10.71, 40.0], [6.71, 9.21, 39.12], [6.71, 0.31, 39.12], [4.47, 10.71, 38.22], [0.01, 10.71, 38.22], [2.23, 0.3, 37.32], [8.21, 1.28, 37.32], [6.71, 10.71, 36.41], [8.19, 8.73, 36.44], [0.76, 11.2, 35.53], [0.75, 2.29, 35.53], [7.45, 0.79, 34.64], [5.95, 8.73, 34.64], [8.2, 10.22, 33.74], [5.18, 11.18, 33.69], [0.74, 0.79, 32.88], [2.21, 10.68, 32.88], [6.62, 9.22, 32.01], [6.72, 0.33, 32.01], [4.49, 10.85, 30.84], [8.75, 10.56, 30.95], [1.86, 0.13, 30.45], [8.43, 1.47, 30.36], [0.76, 6.74, 43.37], [2.24, 4.76, 43.32], [3.8, 7.25, 42.66], [3.66, 10.2, 42.66], [1.54, 8.75, 41.86], [8.9, 4.74, 41.86], [2.27, 6.27, 40.88], [8.17, 7.21, 40.88], [3.73, 8.73, 39.99], [5.22, 6.74, 40.0], [0.75, 5.24, 39.12], [0.75, 8.24, 39.12], [7.45, 6.74, 38.22], [2.98, 6.74, 38.22], [5.21, 8.24, 37.32], [2.25, 9.22, 37.32], [0.75, 6.74, 36.41], [2.24, 4.76, 36.44], [3.74, 7.23, 35.53], [3.72, 10.22, 35.53], [1.5, 8.72, 34.65], [0.01, 4.77, 34.63], [2.27, 6.25, 33.73], [8.18, 7.24, 33.75], [3.72, 8.73, 32.83], [5.21, 6.73, 32.88], [0.77, 5.24, 31.98], [0.77, 8.23, 32.01], [7.5, 6.86, 31.01], [2.99, 6.6, 30.93], [4.99, 8.14, 30.34], [2.37, 9.32, 30.27], [3.73, 2.78, 43.37], [5.22, 0.79, 43.32], [6.78, 3.28, 42.66], [6.64, 6.24, 42.66], [4.52, 4.78, 41.86], [2.94, 0.77, 41.86], [5.25, 2.31, 40.88], [2.21, 3.24, 40.88], [6.71, 4.76, 39.99], [8.19, 2.78, 40.0], [3.73, 1.28, 39.12], [3.73, 4.28, 39.12], [1.5, 2.78, 38.22], [5.96, 2.78, 38.22], [8.19, 4.27, 37.32], [5.23, 5.25, 37.32], [3.73, 2.78, 36.41], [5.22, 0.79, 36.44], [6.71, 3.26, 35.53], [6.7, 6.26, 35.53], [4.48, 4.76, 34.64], [2.98, 0.79, 34.65], [5.25, 2.3, 33.72], [2.24, 3.26, 33.72], [6.72, 4.76, 32.83], [8.23, 2.8, 32.85], [3.69, 1.25, 32.06], [3.83, 4.27, 32.0], [1.71, 2.89, 30.91], [5.91, 2.71, 30.92], [8.1, 4.17, 30.28], [5.48, 5.33, 30.2]], "relaxed_positions_A": [[2.75, 11.79, 7.03], [1.07, 1.9, 7.95], [2.82, 3.88, 9.06], [0.57, 11.89, 10.95], [3.28, 1.98, 11.97], [0.59, 3.97, 12.99], [2.83, 0.0, 14.81], [1.05, 1.98, 15.84], [2.83, 3.97, 16.86], [0.59, 0.0, 18.68], [3.28, 1.98, 19.7], [0.59, 3.97, 20.73], [2.83, 0.0, 22.55], [1.05, 1.98, 23.57], [2.87, 3.98, 24.53], [0.9, 10.49, 28.37], [3.76, 1.56, 29.28], [0.61, 2.9, 28.38], [2.75, 5.84, 7.03], [1.07, 7.85, 7.95], [2.82, 9.83, 9.06], [0.57, 5.94, 10.95], [3.28, 7.93, 11.97], [0.59, 9.92, 12.99], [2.83, 5.95, 14.81], [1.05, 7.93, 15.84], [2.83, 9.92, 16.86], [0.59, 5.95, 18.68], [3.28, 7.93, 19.7], [0.59, 9.92, 20.73], [2.83, 5.95, 22.55], [1.05, 7.93, 23.57], [3.14, 10.46, 24.85], [0.34, 6.71, 25.89], [3.32, 5.23, 28.47], [0.72, 6.83, 29.51], [7.22, 11.79, 7.03], [5.54, 1.9, 7.95], [7.28, 3.88, 9.06], [5.04, 11.89, 10.95], [7.75, 1.98, 11.97], [5.06, 3.97, 12.99], [7.29, 0.0, 14.81], [5.52, 1.98, 15.84], [7.29, 3.97, 16.86], [5.06, 0.0, 18.68], [7.75, 1.98, 19.7], [5.06, 3.97, 20.73], [7.29, 0.0, 22.55], [5.52, 1.98, 23.57], [7.62, 4.54, 24.88], [4.77, 0.76, 25.88], [6.78, 11.54, 29.3], [6.31, 3.56, 28.32], [7.22, 5.84, 7.03], [5.54, 7.85, 7.95], [7.28, 9.83, 9.06], [5.04, 5.94, 10.95], [7.75, 7.93, 11.97], [5.06, 9.92, 12.99], [7.29, 5.95, 14.81], [5.52, 7.93, 15.84], [7.29, 9.92, 16.86], [5.06, 5.95, 18.68], [7.75, 7.93, 19.7], [5.06, 9.92, 20.73], [7.29, 5.95, 22.55], [5.52, 7.93, 23.57], [7.36, 9.9, 24.49], [4.13, 6.72, 26.25], [6.53, 7.13, 28.37], [4.16, 9.6, 28.28], [6.72, 10.68, 43.41], [8.2, 8.69, 43.36], [0.83, 11.18, 42.7], [0.69, 2.24, 42.7], [7.5, 0.78, 41.9], [5.92, 8.67, 41.9], [8.23, 10.21, 40.92], [5.19, 11.15, 40.92], [0.76, 0.76, 40.03], [2.24, 10.68, 40.04], [6.71, 9.18, 39.16], [6.71, 0.28, 39.16], [4.48, 10.68, 38.26], [0.01, 10.68, 38.26], [2.24, 0.27, 37.36], [8.21, 1.25, 37.36], [6.71, 10.68, 36.45], [8.2, 8.69, 36.48], [0.76, 11.17, 35.57], [0.75, 2.26, 35.57], [7.45, 0.75, 34.69], [5.95, 8.7, 34.68], [8.22, 10.19, 33.75], [5.17, 11.15, 33.73], [0.76, 0.75, 32.93], [2.21, 10.66, 32.91], [6.61, 9.19, 32.06], [6.74, 0.29, 32.09], [4.49, 10.81, 30.87], [8.76, 10.51, 30.96], [1.9, 0.05, 30.5], [8.5, 1.44, 30.52], [0.76, 6.71, 43.41], [2.24, 4.72, 43.36], [3.81, 7.22, 42.7], [3.66, 10.17, 42.7], [1.55, 8.72, 41.9], [8.9, 4.7, 41.9], [2.28, 6.24, 40.92], [8.17, 7.18, 40.92], [3.74, 8.7, 40.03], [5.22, 6.71, 40.04], [0.76, 5.21, 39.16], [0.75, 8.21, 39.16], [7.46, 6.71, 38.26], [2.99, 6.71, 38.26], [5.22, 8.2, 37.36], [2.26, 9.18, 37.36], [0.76, 6.71, 36.45], [2.24, 4.73, 36.48], [3.74, 7.2, 35.57], [3.73, 10.19, 35.57], [1.5, 8.67, 34.69], [0.02, 4.75, 34.68], [2.28, 6.22, 33.74], [8.17, 7.2, 33.77], [3.7, 8.68, 32.86], [5.21, 6.7, 32.92], [0.78, 5.2, 32.03], [0.77, 8.2, 32.05], [7.44, 6.78, 31.09], [3.03, 6.58, 30.97], [5.05, 8.13, 30.35], [2.39, 9.27, 30.31], [3.74, 2.74, 43.41], [5.22, 0.76, 43.36], [6.78, 3.25, 42.7], [6.64, 6.21, 42.7], [4.52, 4.75, 41.9], [2.95, 0.74, 41.9], [5.25, 2.28, 40.92], [2.22, 3.21, 40.92], [6.71, 4.73, 40.03], [8.2, 2.74, 40.04], [3.73, 1.25, 39.16], [3.73, 4.24, 39.16], [1.5, 2.74, 38.26], [5.97, 2.74, 38.26], [8.19, 4.24, 37.36], [5.23, 5.22, 37.36], [3.74, 2.74, 36.45], [5.22, 0.76, 36.48], [6.72, 3.23, 35.57], [6.71, 6.22, 35.57], [4.48, 4.71, 34.68], [2.99, 0.77, 34.69], [5.27, 2.26, 33.75], [2.23, 3.23, 33.74], [6.72, 4.72, 32.87], [8.24, 2.77, 32.91], [3.71, 1.22, 32.1], [3.85, 4.23, 32.03], [1.72, 2.86, 30.95], [5.9, 2.66, 30.93], [8.08, 4.13, 30.33], [5.44, 5.31, 30.21]], "largest_force_eV_per_A": 0.05}, "notes_on_the_results": {"warnings": ["The joined cell has rearranged, moving an atom of Te in Te by 3.3 Å, and another search could end elsewhere."]}, "run_times": ["structure search with the learned potential PET-MAD and D3 (168 atoms): 368 s on 16 vCPUs (Intel Xeon).", "r²SCAN+rVV10 potentials and edges of a bulk crystal in our DFT code (3 atoms): 4 s on 16 vCPUs (AMD EPYC).", "HSE06 band edges of a bulk crystal in our DFT code (3 atoms): 7 s on 16 vCPUs (AMD EPYC).", "r²SCAN+rVV10 relaxation of a slab in our DFT code, 5 runs (72 to 168 atoms): 80 to 764 s each on 16 vCPUs (AMD EPYC, Intel Xeon).", "r²SCAN+rVV10 single point of a slab in our DFT code, 2 runs (168 atoms): 449 to 830 s each on 60 vCPUs (Intel Xeon).", "r²SCAN+rVV10 single point of a slab in our DFT code, 3 runs (72 to 96 atoms): 131 to 248 s each on 16 vCPUs (Intel Xeon)."]}